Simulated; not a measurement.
{"property": "nucleation of a metal on a surface: a small cluster, flat against heaped", "metal": "Re", "atoms": 5, "substrate": "α-cristobalite SiO₂(101) with 4.9 F per nm²", "series": ["Re clusters on α-cristobalite SiO₂(101) with 4.9 F per nm², by the number of atoms", "Clusters of 5 atoms on α-cristobalite SiO₂(101) with 4.9 F per nm², by the metal", "Clusters of 5 Re atoms, by the substrate"], "slab": "The slab was cut from the bulk crystal, with two sheets of tetrahedra. Its lowest layers are held at the bulk's places, and their cut bonds are capped with H. Its top was annealed with the learned potential PET-MAD-S 1.6, and r²SCAN+rVV10 then chose among several forms. Its cell has 104 atoms.", "method": "Plane-wave PAW DFT, with a dipole correction, a 2×2 k-mesh and 0.03 eV of Gaussian smearing, from which the energies are extrapolated to none. r²SCAN+rVV10 (cutoff 570 eV) chose the structures. PBEsol (510 eV) and rev-vdW-DF2 (510 eV) relaxed those again wherever they give a value, with no wider search. All are on r²SCAN+rVV10's lattice. In the DFT code each final energy had a search for lower electronic states with collinear spins, which doesn't try every magnetic order. There is no spin–orbit, zero-point or thermal term, and no vibrations were calculated. The free atom is in each method's lowest state, which needn't be the real atom's.", "search": "The learned potentials PET-MAD-S v1.6.0 and PET-OMat-S v1.0.0 (with D3) and a third one relaxed 522 random, grown and altered starts, and any that split or came within 4.3 Å of its periodic image was dropped. r²SCAN+rVV10 at 450 eV on a 1×1 k-mesh shifted off Γ began to relax 17 of their low structures, and went on with 11, of which 5 had the full settings. A potential also chose some of the relaxations' steps, but every structure here ends on DFT's own forces (at most 0.06 eV/Å, or 0.08 in the other relaxed methods).", "definitions": "A cluster is heaped if an atom sits on top of others, or stands over 1.2 Å above one and clearly further from the slab, so an upright one counts. Any other is called flat, and can be tilted, puckered or even three-dimensional. Either may be a saddle. One under which a bond of the slab has parted counts apart, as reacted. Reactions, alloying and defects weren't searched for. But for their difference, the energies are of the lower of flat and heaped, and a positive binding is a gain.", "known_errors": "This method missed our own marks against measurements. In r²SCAN+rVV10, dimers' binding on metals had a median error of 47% (0.09 eV; always guessing the measured median gives 34%), too strong in 6 of 14, with the right sign in 10 of 11 changes over 0.1 eV. Lone atoms' binding, nearly all on metals, had a median error of 26% (0.53 eV; always guessing the measured median gives 15%), too strong in 21 of 26, with the right sign in 48 of 62 changes over 0.1 eV. Whether the flat cluster of six is the lower gave the observed wetting in 50 of 59 pairs, and wrongly said 'wets' in 9 and 'does not wet' in 0, while guessing that metals alone are wetted gets 50. No nitride, silica or passivated face was among these. A search of twice the effort from another seed, on 25 random pairs of this sort, ended over 0.1 eV lower for 8 of 129 structures and as much higher for 1 (by at most 1.2 eV, or 11% of that one's binding against free atoms). It found 6 forms that the first hadn't, and missed 3. With a denser mesh (and a metal one layer thicker) or a wider sheet, the binding per atom of 12 clusters of four against free atoms moved by at most 0.09 eV (2%). Heaped less flat moved by at most 0.11 eV (10% of its mean size), but for one case whose new search missed the lowest heap, by 2.0 eV.", "doubts": ["Some of these results are doubtful; see the notes after them."], "changes_of_form": ["In PBEsol the flat cluster became heaped.", "Of the heaped structures that r²SCAN+rVV10 followed, 6 reacted with the surface. So the one that is given may be barely stable, or a saddle."], "structures_in_r²SCAN+rVV10": {"surface_cell_ang": [[12.86, 0.0], [-2.05, 12.69]], "flat": {"shape": "planar", "raised_atoms": 0, "distances_between_neighbours_ang": [2.23, 2.25, 2.27, 2.31, 2.32, 2.79], "each_atom's_nearest_in_the_slab_ang": ["F 3.59", "F 2.49", "F 3.60", "F 2.41", "F 3.57"], "heights_over_the_clean_slab's_highest_atom_but_H_ang": [1.82, 1.65, 1.86, 1.61, 1.93], "largest_move_of_a_slab_atom_but_H_ang": 0.26, "bader_charge_e": 0.17, "atoms'_Hirshfeld_moments_muB": [-0.2, 0.8, -0.9, 0.1, 3.1], "moment_of_the_cell_muB": 3.0, "highest_filled_and_lowest_empty_level_on_the_mesh_from_the_vacuum_eV": [-4.27, -3.41], "binding_within_the_cluster_lifted_off_and_frozen_eV": 14.95, "binding_of_that_frozen_cluster_to_the_slab_eV": 0.99, "distance_to_its_periodic_image_ang": 7.8, "atoms_from_its_middle_ang": ["Re -0.06 0.68 0.05", "Re -1.69 -0.96 -0.12", "Re 1.88 -0.56 0.08", "Re 0.24 -2.08 -0.16", "Re -0.38 2.92 0.15"], "nearest_slab_atoms_ang": ["F 0.33 -3.89 -1.75", "F -3.53 -0.60 -1.76", "Si 0.47 -3.24 -3.22"]}, "heaped": {"shape": "three-dimensional", "raised_atoms": 2, "distances_between_neighbours_ang": [2.24, 2.25, 2.29, 2.31, 2.33, 2.6, 2.61, 2.67, 3.26], "each_atom's_nearest_in_the_slab_ang": ["F 4.29", "F 2.36", "O 2.36", "F 4.49", "F 3.14"], "heights_over_the_clean_slab's_highest_atom_but_H_ang": [3.34, 1.06, 0.84, 3.43, 1.95], "largest_move_of_a_slab_atom_but_H_ang": 0.15, "bader_charge_e": 0.14, "atoms'_Hirshfeld_moments_muB": [-0.5, 0.6, 0.2, -0.4, -1.0], "moment_of_the_cell_muB": -1.0, "highest_filled_and_lowest_empty_level_on_the_mesh_from_the_vacuum_eV": [-3.84, -3.21], "binding_within_the_cluster_lifted_off_and_frozen_eV": 16.64, "binding_of_that_frozen_cluster_to_the_slab_eV": 1.15, "distance_to_its_periodic_image_ang": 10.6, "atoms_from_its_middle_ang": ["Re 1.19 0.41 1.21", "Re 1.30 0.19 -1.06", "Re -0.74 -0.90 -1.29", "Re -0.74 -0.73 1.31", "Re -1.01 1.02 -0.17"], "nearest_slab_atoms_ang": ["F 3.01 -0.27 -2.62", "O -1.14 -1.41 -3.55", "F -2.58 -2.91 -2.15", "F -0.86 2.97 -2.64", "Si -2.47 -2.35 -3.62", "Si -0.13 -0.57 -4.53"]}, "reacted": {"shape": "three-dimensional", "distances_between_neighbours_ang": [2.27, 2.27, 2.27, 2.29, 2.36, 2.59, 2.68, 2.69, 3.22], "each_atom's_nearest_in_the_slab_ang": ["O 2.31, O 2.59", "F 1.87", "F 3.82", "O 2.32", "Si 2.39"], "heights_over_the_clean_slab's_highest_atom_but_H_ang": [0.27, 2.08, 2.48, 0.45, 0.41], "slab_bonds_parted": {"F–Si": 1}, "largest_move_of_a_slab_atom_but_H_ang": 4.11, "bader_charge_e": 1.06, "atoms'_Hirshfeld_moments_muB": [0.0, 0.0, 0.8, 0.1, 0.1], "moment_of_the_cell_muB": 1.0, "highest_filled_and_lowest_empty_level_on_the_mesh_from_the_vacuum_eV": [-4.47, -3.62], "distance_to_its_periodic_image_ang": 9.9, "atoms_from_its_middle_ang": ["Re 0.33 -1.08 -0.87", "Re 1.46 0.56 0.94", "Re -0.18 -0.96 1.34", "Re -1.66 -0.01 -0.68", "Re 0.06 1.49 -0.73"], "nearest_slab_atoms_ang": ["F 2.88 1.25 1.94", "O 0.57 -2.74 -2.45", "O -3.00 0.36 -2.54", "Si 0.75 0.99 -2.96", "O 1.62 -0.49 -3.03", "F -4.51 -1.01 -1.11", "Si 1.55 -1.99 -3.58", "Si -2.06 1.17 -3.67", "Si -0.73 -3.75 -2.54", "O -0.60 0.58 -3.90", "Si -4.38 -0.53 -2.61"]}}, "lone_adatom": {"binding_against_the_free_atom_eV": {"r²SCAN+rVV10": 0.18, "PBEsol": 0.06, "rev-vdW-DF2": 0.15}, "in_r²SCAN+rVV10": {"each_atom's_nearest_in_the_slab_ang": ["F 3.70"], "heights_over_the_clean_slab's_highest_atom_but_H_ang": [1.55], "largest_move_of_a_slab_atom_but_H_ang": 0.04, "bader_charge_e": 0.07, "atoms'_Hirshfeld_moments_muB": [5.0], "moment_of_the_cell_muB": 5.0, "highest_filled_and_lowest_empty_level_on_the_mesh_from_the_vacuum_eV": [-5.03, -3.06]}}, "free_atom's_unpaired_electrons": {"r²SCAN+rVV10": 5.0, "PBEsol": 5.0, "rev-vdW-DF2": 5.0, "HSE06+D3(BJ)": 5.0}, "bulk_metal_cohesive_energy_eV": {"r²SCAN+rVV10": 7.96, "PBEsol": 8.79, "rev-vdW-DF2": 8.08}, "clean_slab_in_r²SCAN+rVV10": {"band_edges_from_the_vacuum_on_a_2x2_mesh_through_Gamma_eV": [-9.39, -2.32]}, "other_runs": "Those of the lone adatom, the clean slab and the other references are in this pair's record of two atoms, and each smaller cluster's in its own.", "notes_on_the_results": {"doubts": ["With 5 Re, a heaped structure that was about 1.2 eV lower on the rough settings didn't keep that form as it was relaxed further. So the heaped one that is left lies high, and the energies that would rest on it are left out.", "With 1, 2, 3, 4 and 5 Re a reacted structure lies lower in r²SCAN+rVV10, so the intact ones that the energies use are only metastable."]}, "run_times": ["relaxations with a learned potential, and not DFT, 5 runs (109 atoms): 1 to 36 s each on one shared H100.", "search for a cluster's structures on the learned potential PET-MAD-S v1.6.0 (109 atoms): 1,522 s on 8 vCPUs (AMD EPYC).", "search for a cluster's structures on the learned potential PET-OMat-S v1.0.0 (109 atoms): 1,301 s on 8 vCPUs (AMD EPYC).", "r²SCAN+rVV10 points of a first look at a cluster, in the DFT code, 9 runs (109 atoms): 344 to 1,858 s each on 8 vCPUs (AMD EPYC, Intel Xeon).", "r²SCAN+rVV10 points of a first look at a cluster (first steps chosen on PET-OMat-S v1.0.0, corrected to them), in the DFT code, 4 runs (109 atoms): 277 to 764 s each on 8 vCPUs (AMD EPYC).", "r²SCAN+rVV10 points of a first look at a cluster (first steps chosen on PET-MAD-S v1.6.0, corrected to them), in the DFT code, 4 runs (109 atoms): 457 to 705 s each on 8 vCPUs (AMD EPYC, Intel Xeon).", "r²SCAN+rVV10 points that relax a cluster, in the DFT code, 8 runs (109 atoms): 205 to 3,898 s each on 8 vCPUs (AMD EPYC, Intel Xeon).", "r²SCAN+rVV10 points that relax a cluster (first steps chosen on PET-OMat-S v1.0.0, corrected to them), in the DFT code, 2 runs (109 atoms): 1,162 to 1,252 s each on 8 vCPUs (Intel Xeon).", "r²SCAN+rVV10 points that relax a cluster (first steps chosen on PET-MAD-S v1.6.0, corrected to them), in the DFT code (109 atoms): 742 s on 8 vCPUs (Intel Xeon).", "r²SCAN+rVV10 points that relax a cluster, with the search for lower states, in the DFT code, 6 runs (109 atoms): 490 to 1,784 s each on 16 vCPUs (AMD EPYC).", "PBEsol points that relax a cluster, with the search for lower states, in the DFT code, 2 runs (109 atoms): 754 to 1,181 s each on 16 vCPUs (Intel Xeon).", "rev-vdW-DF2 points that relax a cluster, with the search for lower states, in the DFT code, 2 runs (109 atoms): 349 to 627 s each on 16 vCPUs (AMD EPYC, Intel Xeon).", "r²SCAN+rVV10 single points of a cluster lifted off its slab, with the search for lower states, in the DFT code, 2 runs (5 atoms): 541 to 601 s each on 8 vCPUs (AMD EPYC 9755, Intel Xeon)."]}